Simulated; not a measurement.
{"formula": "GaCrTe3", "space_group": "Pnma", "property": "Bader charges", "method": {"name": "r²SCAN+rVV10, with Bader's analysis of the density", "program": "our DFT code", "known_error": "In our tests on over 100 crystals, our DFT code's and VASP's mean charges of an element differed by 0.01 e in the median, and by about 0.3 e at most, in perchlorates, where our DFT code's match a calculation with all the electrons."}, "notes": ["Sites are numbered by element in the order of the structure's list, and are given only where an element's atoms differ by 0.05 e or more.", "A Bader charge is not an oxidation state: in a salt it's usually smaller, and in an alloy it also counts how the atoms share the space.", "Our own script averages the atoms' charges, and gives any maximum of the density on a bond between two like atoms of a non-metal or metalloid to those atoms.", "The values leave out spin–orbit coupling.", "The remaining notes are on the crystal's structure and ground state.", "The ground state's band edges weren't searched for again with spin–orbit coupling, so its gap with that may be too wide. The ground state's two gaps alone don't show whether spin–orbit coupling has inverted the bands.", "Without a U, the gap in r²SCAN+rVV10 of a compound with moments on an open d shell can be several times too narrow.", "With spin–orbit coupling a gap in r²SCAN+rVV10 is usually too narrow, unless the bands are inverted, so it needn't be nearer the real one than the gap without.", "r²SCAN+rVV10 can choose the wrong magnetic order, or give one to a crystal that really has none."], "caution": "The crystal's structure or ground state is in some doubt; see the notes after the results.", "values": {"mean_charges_e": {"Ga": 0.68, "Cr": 1.04, "Te": -0.57}, "charges_of_unlike_sites_e": {"Te1": -0.57, "Te2": -0.51, "Te3": -0.63}, "mean_basin_volumes_Å3": {"Ga": 17.4, "Cr": 12.5, "Te": 39.1}}, "structure": {"cell": {"a": 10.938, "b": 4.053, "c": 13.34}, "sites": [["Ga", "4c", 0.2285, 0.25, 0.2052], ["Cr", "4c", 0.404, 0.25, 0.8883], ["Te", "4c", 0.2692, 0.25, 0.3961], ["Te", "4c", 0.4187, 0.25, 0.6764], ["Te", "4c", 0.4268, 0.25, 0.0942]], "relaxed_in": "r²SCAN+rVV10", "starting_structure": "a guess, made by putting other elements into another crystal's structure, and relaxing or resizing it with learned potentials"}, "ground_state": {"method": "r²SCAN+rVV10", "program": "our DFT code", "energy_above_hull_meV_per_atom": 0, "magnetic_order": "ferromagnetic", "kind_of_order_is_decided_in_this_method": false}, "notes_on_the_results": {"notes": ["The remaining notes are on the crystal's structure and ground state.", "The magnetic order is undecided, since the lowest states are too close to rank with confidence.", "The gap depends on the order: in r²SCAN+rVV10 and on the same k-points, another state, with opposed spins and no net moment, has a gap that is 0.12 eV wider."]}, "run_times": {"this_property": ["Our DFT code, r²SCAN+rVV10 single point with Bader charges (20 atoms, 80 k-points, spin-polarised): 1.7 min on 16 vCPUs (AMD EPYC)."]}}